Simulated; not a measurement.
{"material": "P2₁/c Bi₂O₃(11-1) on P-3m1 MgBr₂(0001)", "family": "junctions of semiconductors and insulators", "design": {"substrate": "MgBr2", "film": "Bi2O3", "fit": 1}, "method": "One abrupt interface between two stoichiometric slabs in vacuum, at 0 K, with the film strained to the substrate. Indices are on the axes of each space group's standard setting. Each crystal was relaxed beforehand in r²SCAN+rVV10 in VASP. The learned potential PET-MAD ranked its faces and endings, and with D3 chose the arrangement, and but for magnetic metals and some other magnets set the film's thinning and inner displacements and each slab's far face, which DFT holds as they are. r²SCAN+rVV10 in our DFT code (PAW, 480 eV, dipole correction) relaxed up to 6 Å on each side of the interface, and the same atoms of each slab alone, for up to three pairs of endings. The values are those of the pair with the highest work of separation less the cost of its two cuts, which is the potential's less what the bare slabs gain in DFT. Band edges are those of the unstrained bulk crystals in HSE06, plus any spin–orbit shift, lined up by the atoms' potentials in each slab's middle, and followed to the interface along any field there. The spin–orbit shifts of Bi₂O₃ are HSE06's own, on that build. They're how far the whole zone's edges move, against the mean potential, when the coupling is turned on. The spin–orbit shifts of MgBr₂ are from r²SCAN in VASP.", "check_against_measurements": {"summary": "The valence offsets were compared with published measurements on 103 pairs, whatever face was measured, and the conduction offsets on 40, many of them derived from measured gaps. They were 0.91 and 0.93 eV off (root mean square). Half of the valence offsets were within 0.38 eV, but 19 missed by over 1 eV, and the worst by 3.9 eV. Sorted afterwards, those with a face that is said to be made neutral by a partly filled plane, or with a warning of a field, did no better than predicting no change, and those with a gap of over 6 eV were about 1.2 eV off. The work and the dipole are unchecked. About a fifth of the library was added after this comparison: most of its magnets, ordered alloys and semimetals, every crystal of over 24 atoms, and those with Pr, Nd or a noble gas.", "properties": {"valence offset": {"bar": "missed, with a mean error in a change of 0.92 eV, against a bar of 0.35 and 1.76 for predicting no change", "least_change_taken_as_resolved": "0.95 eV"}, "conduction offset": {"bar": "missed, with a mean error in a change of 0.70 eV, against a bar of 0.35 and 1.42 for predicting no change", "least_change_taken_as_resolved": "0.95 eV"}}}, "warnings": ["Nothing tests how far the two crystals would react in time, or whether this interface could be grown. Other faces, endings or oxygen contents can give very different values."], "caution": "Some of these results are doubtful; see the notes after them.", "substrate": {"formula": "MgBr2", "space_group": "P-3m1", "lattice_lengths_A": [3.824, 3.824, 6.25], "face": "(0001)", "cells_in_the_ending": 1, "outer_planes_before_relaxing": "Br, Mg at 1.5 Å, Br at 3.0 Å", "on_the_relaxed_bare_face": "each element's outermost atom lies at a depth of 0.0 Å for Br and 1.5 Å for Mg", "hse06_gap_eV": 5.46, "r2scan_rvv10_gap_without_spin_orbit_coupling_eV": 5.14, "spin_orbit_coupling_included": true, "bare_ionisation_energy_eV": 7.86, "bare_electron_affinity_eV": 2.4}, "film": {"formula": "Bi2O3", "space_group": "P2_1/c", "lattice_lengths_A": [5.869, 8.058, 7.445], "face": "(11-1)", "cells_in_the_ending": 1, "outer_planes_before_relaxing": "Bi₂O, BiO₃ at 0.6 Å, O at 0.9 Å, BiO at 1.4 Å", "on_the_relaxed_bare_face": "each element's outermost atom lies at a depth of 0.0 Å for O and 0.1 Å for Bi", "note": "The lattice lengths are the unstrained crystal's, and the bare levels the strained film's.", "hse06_gap_eV": 2.94, "r2scan_rvv10_gap_without_spin_orbit_coupling_eV": 2.6, "spin_orbit_coupling_included": true, "bare_ionisation_energy_eV": 5.75, "bare_electron_affinity_eV": 2.81}, "fit": "1 cell of Bi₂O₃(11-1) on 6 of MgBr₂(0001), with [101] along [11-20], in 76.0 Å² and 154 atoms; the film is strained by +4.8% and −0.2% in the plane and −1.5% along its normal", "values": {"valence_offset_eV": 2.24, "conduction_offset_eV": -0.28, "work_of_separation_J_per_m2": 0.23, "shortest_distance_across_A": 3.42, "interface_dipole_eV": 0.13, "alignment": "straddling (type I), with the lower conduction edge in Bi₂O₃ and the higher valence edge in Bi₂O₃"}, "standard_errors": {}, "definitions": {"valence_offset_eV": "The film's valence edge less the substrate's.", "conduction_offset_eV": "The film's conduction edge less the substrate's.", "work_of_separation_J_per_m2": "The energy to part the interface into two relaxed slabs, with the film still strained.", "shortest_distance_across_A": "The shortest distance between an atom of the substrate and one of the film.", "interface_dipole_eV": "How far joining raises the film's levels against the substrate's, from where a common vacuum level puts them."}, "search": ["the learned potential PET-MAD, with D3's dispersion, relaxed 32 placings, and has a work of separation of 0.26 J/m² for this one", "MgBr₂ ends, before relaxing and in one cell of its face, in Br, Mg at 1.5 Å, Br at 3.0 Å", "Bi₂O₃ ends, before relaxing and in one cell of its face, in Bi₂O, BiO₃ at 0.6 Å, O at 0.9 Å, BiO at 1.4 Å"], "other_endings": [], "bonding": "shortest distance across 3.42 Å (O–Br, the film's atom first); contacts within 1.17 times their covalent radii and 0.7 Å of both atoms' shortest: none", "structure": {"cell_A": [[-7.647, 0.0, 0.0], [1.912, -9.934, 0.0], [0.0, 0.0, 51.84]], "symbols": "Br Mg Br Br Mg Br Br Mg Br Br Mg Br Br Mg Br Br Mg Br Br Mg Br Br Mg Br Br Mg Br Br Mg Br Br Mg Br Br Mg Br Br Mg Br Br Mg Br Br Mg Br Br Mg Br Br Mg Br Br Mg Br O Bi Bi O O Bi O O O Bi Bi O O O Bi O O Bi Bi O O Bi Bi O O Bi O O O Bi Bi O O O Bi O O Bi Bi O O Bi Bi O O Bi O O O Bi Bi O O O Bi O O Bi Bi O O Bi Bi O O Bi O O O Bi Bi O O O Bi O O Bi Bi O O Bi Bi O O Bi O O O Bi Bi O O O Bi O O Bi Bi O", "substrate_atoms": 54, "positions_from_the_learned_potential_A": [[-1.91, -5.52, 6.52], [-3.82, -6.62, 8.02], [-3.82, -4.41, 9.51], [-1.91, -5.52, 12.77], [-3.82, -6.62, 14.27], [-3.82, -4.42, 15.77], [-1.94, -5.54, 18.96], [-3.85, -6.63, 20.43], [-3.84, -4.48, 21.99], [-3.82, -2.21, 6.52], [-5.74, -3.31, 8.02], [-5.73, -1.1, 9.51], [-3.82, -2.21, 12.77], [-5.74, -3.31, 14.27], [-5.74, -1.1, 15.77], [-3.86, -2.24, 19.01], [-5.74, -3.34, 20.52], [-5.77, -1.14, 22.04], [-5.73, -5.52, 6.52], [0.0, -6.62, 8.02], [0.0, -4.41, 9.51], [-5.74, -5.52, 12.77], [0.0, -6.62, 14.27], [0.0, -4.42, 15.77], [-5.76, -5.53, 18.97], [-0.04, -6.65, 20.38], [-0.03, -4.47, 21.97], [0.0, -2.21, 6.52], [-1.91, -3.31, 8.02], [-1.91, -1.1, 9.51], [0.0, -2.21, 12.77], [-1.91, -3.31, 14.27], [-1.91, -1.1, 15.77], [-0.03, -2.26, 19.02], [-1.97, -3.35, 20.5], [-1.94, -1.15, 22.05], [0.0, -8.83, 6.52], [-1.91, -9.93, 8.02], [-1.91, -7.73, 9.51], [0.0, -8.83, 12.77], [-3.82, 0.0, 14.27], [-1.91, -7.73, 15.77], [-0.04, -8.91, 19.0], [-3.87, -0.06, 20.51], [-1.93, -7.75, 21.97], [-3.82, -8.83, 6.52], [-5.74, -9.93, 8.02], [-5.73, -7.73, 9.51], [-3.82, -8.83, 12.77], [0.0, 0.0, 14.27], [-5.74, -7.73, 15.77], [-3.86, -8.88, 19.01], [-0.03, -0.08, 20.49], [-5.79, -7.76, 21.93], [-0.17, -6.77, 45.32], [-5.93, -5.72, 45.25], [-1.56, -4.46, 45.17], [-2.05, -9.37, 45.07], [-1.96, -2.48, 44.56], [-4.13, -8.86, 44.64], [0.69, -3.98, 44.77], [-3.67, -5.11, 44.57], [1.12, -9.26, 44.06], [-4.07, -1.82, 44.07], [-0.75, -8.2, 43.87], [-6.03, -0.62, 43.48], [-1.33, -5.04, 43.1], [-5.88, -5.89, 43.08], [-0.78, -1.16, 42.97], [-3.45, -7.75, 42.96], [-2.96, -0.68, 42.67], [-3.65, -5.46, 42.51], [0.55, -4.22, 42.34], [-4.41, -3.23, 42.31], [1.69, -9.93, 41.03], [-3.49, -8.92, 40.99], [0.81, -7.67, 40.85], [-1.71, -2.6, 40.71], [0.37, -5.45, 40.51], [-3.93, -2.06, 40.46], [-4.61, -7.2, 40.43], [-1.5, -8.15, 40.23], [-6.27, -2.51, 39.79], [-1.92, -4.91, 39.62], [-0.54, -1.41, 39.39], [-3.84, -3.79, 39.21], [0.95, -8.1, 38.78], [-3.59, -9.04, 38.56], [-6.17, -4.24, 38.54], [-2.83, -0.86, 38.49], [-0.75, -3.71, 38.29], [-1.39, -8.62, 38.14], [-4.77, -7.34, 37.98], [-2.21, -6.26, 37.88], [-5.65, -3.1, 36.71], [-3.09, -2.02, 36.61], [-6.47, -0.76, 36.46], [0.53, -5.67, 36.31], [-5.03, -8.52, 36.11], [-1.69, -5.13, 36.06], [-4.27, -0.33, 36.03], [-1.16, -1.28, 35.83], [-4.03, -5.57, 35.39], [0.33, -7.97, 35.21], [-5.94, -4.47, 34.98], [-1.59, -6.86, 34.81], [-6.36, -1.23, 34.37], [-3.26, -2.17, 34.16], [-3.92, -7.3, 34.14], [-0.58, -3.92, 34.08], [-6.15, -6.78, 33.89], [-1.06, -1.75, 33.73], [-4.43, -0.47, 33.57], [0.03, -9.33, 33.48], [-3.4, -6.17, 32.31], [-0.85, -5.09, 32.21], [-4.22, -3.82, 32.06], [-4.87, -8.73, 31.9], [-4.69, -1.65, 31.7], [0.56, -8.19, 31.65], [-2.03, -3.4, 31.62], [-6.56, -4.34, 31.42], [-1.78, -8.63, 30.98], [-6.99, -1.1, 30.81], [-3.7, -7.53, 30.58], [0.66, -9.92, 30.4], [-4.11, -4.29, 29.97], [-1.01, -5.23, 29.76], [-3.59, -0.43, 29.73], [-6.01, -6.98, 29.71], [-3.91, -9.84, 29.5], [-6.43, -4.78, 29.34], [-2.12, -3.51, 29.18], [0.34, -2.51, 29.17], [-1.21, -9.2, 27.9], [1.48, -8.22, 27.85], [-1.96, -6.97, 27.7], [-4.56, -1.81, 27.53], [-2.17, -4.67, 27.23], [-6.73, -1.33, 27.21], [0.27, -6.53, 27.15], [-4.28, -7.39, 27.14], [-1.49, -1.86, 26.71], [-4.86, -4.22, 26.32], [-3.46, -0.67, 26.1], [-6.73, -3.16, 26.11], [-1.93, -7.33, 25.65], [1.34, -8.45, 25.47], [-1.49, -3.55, 25.54], [-5.57, -0.03, 25.65], [-3.58, -3.03, 25.12], [-4.05, -7.96, 25.05], [0.33, -6.71, 24.97], [-5.42, -5.67, 24.88]], "relaxed_positions_A": [[-1.91, -5.52, 6.52], [-3.82, -6.62, 8.02], [-3.82, -4.41, 9.51], [-1.91, -5.52, 12.77], [-3.82, -6.62, 14.27], [-3.82, -4.42, 15.77], [-1.93, -5.55, 18.97], [-3.84, -6.63, 20.47], [-3.83, -4.49, 22.01], [-3.82, -2.21, 6.52], [-5.74, -3.31, 8.02], [-5.73, -1.1, 9.51], [-3.82, -2.21, 12.77], [-5.74, -3.31, 14.27], [-5.74, -1.1, 15.77], [-3.84, -2.24, 19.03], [-5.73, -3.34, 20.55], [-5.76, -1.14, 22.06], [-5.73, -5.52, 6.52], [0.0, -6.62, 8.02], [0.0, -4.41, 9.51], [-5.74, -5.52, 12.77], [0.0, -6.62, 14.27], [0.0, -4.42, 15.77], [-5.75, -5.53, 18.98], [-0.03, -6.66, 20.42], [-0.02, -4.47, 21.99], [0.0, -2.21, 6.52], [-1.91, -3.31, 8.02], [-1.91, -1.1, 9.51], [0.0, -2.21, 12.77], [-1.91, -3.31, 14.27], [-1.91, -1.1, 15.77], [-0.02, -2.26, 19.03], [-1.95, -3.36, 20.53], [-1.93, -1.15, 22.06], [0.0, -8.83, 6.52], [-1.91, -9.93, 8.02], [-1.91, -7.73, 9.51], [0.0, -8.83, 12.77], [-3.82, 0.0, 14.27], [-1.91, -7.73, 15.77], [-0.03, -8.91, 19.01], [-3.85, -0.06, 20.54], [-1.92, -7.75, 21.99], [-3.82, -8.83, 6.52], [-5.74, -9.93, 8.02], [-5.73, -7.73, 9.51], [-3.82, -8.83, 12.77], [0.0, 0.0, 14.27], [-5.74, -7.73, 15.77], [-3.84, -8.88, 19.02], [-0.02, -0.08, 20.52], [-5.78, -7.76, 21.93], [-0.16, -6.75, 45.33], [-5.93, -5.7, 45.25], [-1.55, -4.44, 45.18], [-2.04, -9.36, 45.07], [-1.95, -2.46, 44.56], [-4.13, -8.85, 44.65], [0.69, -3.96, 44.78], [-3.67, -5.09, 44.58], [1.12, -9.25, 44.07], [-4.07, -1.8, 44.08], [-0.74, -8.18, 43.88], [-6.02, -0.61, 43.48], [-1.33, -5.03, 43.11], [-5.87, -5.87, 43.08], [-0.78, -1.14, 42.98], [-3.44, -7.73, 42.96], [-2.95, -0.66, 42.67], [-3.64, -5.44, 42.52], [0.56, -4.2, 42.35], [-4.4, -3.21, 42.31], [1.69, -9.92, 41.04], [-3.49, -8.9, 41.0], [0.82, -7.65, 40.86], [-1.7, -2.58, 40.71], [0.38, -5.44, 40.52], [-3.93, -2.05, 40.47], [-4.6, -7.19, 40.44], [-1.49, -8.13, 40.24], [-6.27, -2.49, 39.8], [-1.92, -4.89, 39.62], [-0.54, -1.39, 39.4], [-3.83, -3.78, 39.22], [0.96, -8.08, 38.78], [-3.59, -9.02, 38.57], [-6.16, -4.22, 38.55], [-2.83, -0.84, 38.5], [-0.74, -3.7, 38.3], [-1.39, -8.6, 38.15], [-4.76, -7.33, 37.99], [-2.21, -6.25, 37.89], [-5.65, -3.09, 36.72], [-3.09, -2.01, 36.62], [-6.46, -0.74, 36.47], [0.54, -5.65, 36.32], [-5.02, -8.5, 36.11], [-1.68, -5.11, 36.07], [-4.27, -0.32, 36.03], [-1.16, -1.26, 35.84], [-4.02, -5.56, 35.4], [0.33, -7.95, 35.22], [-5.94, -4.45, 34.99], [-1.58, -6.84, 34.82], [-6.36, -1.21, 34.38], [-3.25, -2.15, 34.17], [-3.92, -7.28, 34.14], [-0.58, -3.9, 34.09], [-6.14, -6.76, 33.89], [-1.05, -1.73, 33.74], [-4.43, -0.46, 33.58], [0.04, -9.31, 33.48], [-3.4, -6.15, 32.32], [-0.84, -5.07, 32.22], [-4.22, -3.8, 32.07], [-4.86, -8.71, 31.91], [-4.69, -1.63, 31.71], [0.56, -8.17, 31.66], [-2.02, -3.38, 31.63], [-6.56, -4.32, 31.43], [-1.78, -8.62, 30.99], [-6.98, -1.08, 30.82], [-3.69, -7.52, 30.59], [0.66, -9.9, 30.41], [-4.11, -4.27, 29.97], [-1.01, -5.21, 29.76], [-3.58, -0.41, 29.74], [-6.02, -6.96, 29.69], [-3.9, -9.81, 29.5], [-6.44, -4.76, 29.35], [-2.14, -3.49, 29.21], [0.38, -2.47, 29.16], [-1.21, -9.21, 27.88], [1.49, -8.21, 27.88], [-1.95, -6.95, 27.71], [-4.56, -1.81, 27.51], [-2.19, -4.68, 27.25], [-6.71, -1.32, 27.23], [0.26, -6.53, 27.15], [-4.3, -7.36, 27.14], [-1.54, -1.88, 26.75], [-4.88, -4.21, 26.34], [-3.43, -0.65, 26.13], [-6.73, -3.13, 26.1], [-1.95, -7.3, 25.66], [1.34, -8.46, 25.48], [-1.51, -3.56, 25.57], [-5.56, -0.01, 25.64], [-3.58, -3.07, 25.11], [-4.05, -7.96, 25.07], [0.32, -6.73, 24.97], [-5.46, -5.65, 24.88]], "largest_force_eV_per_A": 0.027}, "notes_on_the_results": {"warnings": ["The comparison with measurements had no search of the whole zone, and took every spin–orbit shift from r²SCAN, so it doesn't test how the edges of Bi₂O₃ are found here."]}, "run_times": ["structure search with the learned potential PET-MAD and D3 (154 atoms): 403 s on 16 vCPUs (AMD EPYC).", "r²SCAN+rVV10 potentials and edges of a bulk crystal in our DFT code, 2 runs (3 to 20 atoms): 4 to 8 s each on 16 vCPUs (AMD EPYC).", "HSE06 band edges of a bulk crystal in our DFT code (3 atoms): 5 s on 16 vCPUs (AMD EPYC).", "HSE06 band edges of a bulk crystal in our DFT code (20 atoms): 19 s on 60 vCPUs (Intel Xeon).", "r²SCAN+rVV10 relaxation of a slab in our DFT code, 3 runs (54 to 154 atoms): 49 to 332 s each on 16 vCPUs (Intel Xeon).", "r²SCAN+rVV10 single point of a slab in our DFT code, 3 runs (54 to 154 atoms): 18 to 207 s each on 16 vCPUs (AMD EPYC, Intel Xeon).", "HSE06 band edges of MgBr₂, at listed points and over the zone, in our DFT code (3 atoms): 9 s on 16 vCPUs (AMD EPYC).", "HSE06 band edges of Bi₂O₃, at listed points and over the zone, in our DFT code (20 atoms): 18 s on 16 vCPUs (AMD EPYC).", "HSE06 band edges of Bi₂O₃ over the zone, without and with spin–orbit coupling, each started from r²SCAN, in our DFT code (20 atoms): 169 s on 16 vCPUs (Intel Xeon)."]}